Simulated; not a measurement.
{"film": "amorphous In–Zn oxide (In:Zn = 1:2)", "defect": "one Cl in place of an O", "series": "Cl atoms in place of O in amorphous In–Zn oxide (In:Zn = 1:2), from site to site", "method": "Plane-wave PAW DFT in our DFT code, at the one k-point (¼, ¼, ¼) and at the film's own fixed lattice. r²SCAN found the structures, with the middle of a smooth cutoff at 330 eV in the searches and then at 540 eV. HSE06, DD-PBE0 and HISS are single points at those structures, at 510 eV. DD-PBE0 has 1/ε∞ = 0.249 of exact exchange, by the film's calculated ε∞, and HISS is a double range-separated hybrid. An even number of electrons was relaxed without spin, and then tested for a lower magnetic state in r²SCAN, but not in the hybrids. \"HSE06, relaxed\" is no single point, but has each structure converged again in HSE06. At each charge DFT relaxed starting structures about the site. Where a first round of those gave a form of the wanted sort, with an even number of electrons, a learned potential proposed more. The lowest form of that sort was taken, which needn't be the lowest in the cell. Where hops were searched, it then settled, step by step, into any lower minimum that it reaches with its charge kept, either over less than 0.2 eV or, if that minimum is no hop away, by a way no higher than its lowest hop. The film wasn't annealed about it. At +1 it's the ion Cl⁻ at the chosen O's site, or within 2.5 Å of it. At −1, r²SCAN searched for a form that traps two further electrons on metals, of which one lies within 4.2 Å of that site or of the ion. Where there is none, or the level (+1/−1) lies over the conduction edge, it's a shallow donor as far as this search shows, and any such trap is at most metastable. Its starts had the ion at or beside its site, so that form and level are for an ion that has had no time to diffuse away. Parting into a neutral vacancy and a distant ion is often lower, and is estimated apart, where both were calculated. That adds the vacancy's formation energy to that of the added ion that is its cell's lowest in r²SCAN, with no interaction or barrier. Charge 0 wasn't searched, since all three traps of one electron that we tested gave it to the band in a larger cell. A hop moves the defect by over 1.5 Å, or changes which anions are bonded to each other. It keeps its charge all the way, and in r²SCAN has a barrier back of at least 0.15 eV. Ways on which the charge leaves for a band weren't aimed at, and don't count. A move of under 2.5 Å counts only if the ion both loses a metal and gains one. Changing places with an O was hardly searched. A hop may only cross the void that it's in, and leaving that can take several times as much, so the lowest doesn't show how mobile it is. Its hops were aimed at places between the film's atoms. Most leave its own site vacant, though an O may move in. Those by way of a second vacancy, which may be far lower, weren't searched. A hop's barrier is r²SCAN's highest saddle over the start, with no zero-point energy or correction for images. Where it has several, those within 0.1 eV of that one were tested too, and some lower ones, as where its prefactor is large. Its rate adds the waiting time over any of them that lengthens the wait by a quarter or more in some method. An untested one may still be the slowest. A rate is along that one way, and counts no time in any minimum but the start. A hop's end may fall further. A single hop may be undone, so these aren't the activation energies of diffusion. Climbing-image nudged elastic bands (NEBs) ran towards the likeliest neighbouring minima. A saddle was sought at each hump, and any that converged was relaxed down both sides, until saddles, or NEBs with no hump, joined the two ends, or a few rounds had run. The lowest hops found are given, with each sort of end in turn. Rates are from harmonic transition-state theory with quantum modes and no thermal expansion, times Skodje and Truhlar's tunnelling factor for a parabolic barrier. A prefactor is one saddle's rate divided by exp(−barrier/kT), so it includes the zero-point energy, which the barrier leaves out. Every method's rate has r²SCAN's prefactor, in which any other mode within 15 cm⁻¹ of zero counts as 15. The modes are the whole cell's, at the lower cutoff. Structures and charges are r²SCAN's. A way that was still unjoined after a few rounds of NEBs was dropped, unless those put it under every joined hop, in which case more were run. In, Ga and Zn count as bonded to O, F or N within 2.65, 2.35 and 2.5 Å, and to Cl within 0.35 more. Two anions are bonded within 2.1 Å, or 2.3 with Cl. A metal's count of O leaves out an added O₂. Its bond to O is broken or made if it passes that length by 0.15 Å on both sides.", "film's_making": "The film is modelled by 7 cubic, periodic and stoichiometric cells of 156 atoms, with no surface and no hydrogen of their own. A learned potential cooled each from a melt, at 10 K/ps from 1,900 to 700 K, at no pressure. 1 more of this film's cells was dropped for beginning to crystallise. r²SCAN relaxed the cells to zero pressure, though a cube keeps a shear stress of about 1 GPa, and aged them: it put a vacancy (neutral, and +2) or a proton at each O, or a hydride beside each metal atom, relaxed, undid that and relaxed again, and kept any form that was over 0.04 eV lower with no O–O or metal–metal bond. A wider search can still find lower ones. A sputtered or ALD film isn't made so, and its structure may differ.", "known_errors": "At 14 sites of seven such defects in two compositions, r²SCAN's search was repeated with about twice the starts and paths. Two, of F and Cl in an O's place, found lower starts and hadn't ended. Of the others' 14 lowest barriers, eight stayed within 0.05 eV, and six fell, by 3 to 23%, so a lower hop is often missed. Converged again in cells four times as large, in r²SCAN at the lower cutoff, 13 barriers moved by 0.06 eV (root mean square; 4% of their mean), and one of them by about 20%. Another, which moves 26 atoms, didn't converge there. At the same structures, 94 r²SCAN barriers, none of them O₂'s, differed in VASP by 0.05 eV (root mean square; 4% of their mean), and the oxide ion's by 9%. Against the RPA at the same structures, 131 barriers of F, Cl, N₂ and the oxide ion differed by 8% in r²SCAN, 4% in HSE06, 5% in DD-PBE0 and 14% in HISS (root mean squares, over their mean of 1.3 eV). These defects' prefactors weren't tested, and nor was the harmonic approximation.", "lab_check": "We know of no measured barrier or rate that is surely this defect's, so these values are unchecked.", "cell": {"atoms": "In24 Zn48 O84", "side_Å": 12.46, "film's_density_g/cm³": 6.17}, "site": "cell 1, site 154 (In2Zn2), an O that was chosen at random, apart from its cell's others", "charges": [{"charge": "+1", "start": {"it_is": "a chloride ion", "its_anions": [{"atom": "Cl", "its_metals_(and_how_many_O_each_has)": "Zn at 2.42 Å (3 O), In at 2.50 Å (4 O), In at 2.56 Å (5 O), Zn at 2.75 Å (4 O)", "Bader_charge_e": -0.66}]}, "search": "18 relaxations at neighbouring places, 20 NEBs and 15 saddles, some of which may be the same", "hops": [{"hop": "Cl moves to another place", "its_move_Å": 1.89, "its_metals": {"kept": "In2", "lost": "Zn2", "gained": "Zn2"}, "from_its_site_at_the_start_and_the_end_Å": [0.3, 1.9], "an_O_ends_within_1_Å_of_where_it_was": false, "saddles_on_the_way": 2, "film's_change": {"furthest_move": "O by 2.13 Å", "move_over_0.5_Å": "11 O, 1 Cl and 7 Zn", "bonds_broken": "1 In–O and 8 Zn–O", "bonds_made": "3 In–O and 12 Zn–O"}, "saddle": {"its_unstable_mode_moves_most": "O", "its_anions": [{"atom": "Cl", "its_metals_(and_how_many_O_each_has)": "In at 2.44 Å (5 O), In at 2.53 Å (4 O), Zn at 2.83 Å (4 O)", "Bader_charge_e": -0.66}], "moving_O's_metals": "Zn at 1.91 Å (4 O), Zn at 1.95 Å (4 O), In at 2.10 Å (4 O)", "atoms_within_3.5_Å_of_the_moving_O_xyz": "O 0.00 0.00 0.00; Zn -1.05 -0.09 1.59; Zn -0.19 -1.41 -1.34; In 0.94 1.54 -1.08; O 0.57 -0.04 -2.58; Zn 1.19 -1.95 1.36; Cl 1.60 1.66 1.36; O -0.72 -2.07 1.54; O -2.79 0.12 0.67; O -2.12 -1.84 -1.62; In -2.54 2.01 -0.42; O -2.27 1.18 -2.26; O 1.41 -2.79 -1.43", "imaginary_wavenumber_cm⁻¹": 107}, "end": {"it_is": "a chloride ion", "its_anions": [{"atom": "Cl", "its_metals_(and_how_many_O_each_has)": "In at 2.50 Å (5 O), Zn at 2.58 Å (4 O), In at 2.62 Å (5 O), Zn at 2.78 Å (4 O)", "Bader_charge_e": -0.66}]}, "end_over_the_start_eV": {"r²SCAN": 1.55, "HSE06": 1.67, "DD-PBE0": 1.67, "HISS": 1.83, "HSE06, relaxed": 1.68}, "barrier_eV": {"r²SCAN": 2.17, "HSE06": 2.32, "DD-PBE0": 2.32, "HISS": 2.52, "HSE06, relaxed": 2.32}, "barrier's_range_across_methods": {"eV": 0.35, "percent_of_their_mean": 15}, "zero-point_change_eV": -0.04, "rates": {"100 °C": {"prefactor_THz": 130.0, "log10_of_the_rate_per_second": {"r²SCAN": -15.2, "HSE06": -17.3, "DD-PBE0": -17.3, "HISS": -19.9, "HSE06, relaxed": -17.3}, "range_in_decades": 4.7}, "250 °C": {"prefactor_THz": 110.0, "log10_of_the_rate_per_second": {"r²SCAN": -6.9, "HSE06": -8.3, "DD-PBE0": -8.3, "HISS": -10.2, "HSE06, relaxed": -8.3}, "range_in_decades": 3.3}, "400 °C": {"prefactor_THz": 110.0, "log10_of_the_rate_per_second": {"r²SCAN": -2.2, "HSE06": -3.3, "DD-PBE0": -3.4, "HISS": -4.8, "HSE06, relaxed": -3.4}, "range_in_decades": 2.6}}, "notes": ["Much of the cell rearranges on the way, so its barrier and prefactor may depend strongly on the cell's size."]}], "barriers_of_the_other_hops_that_were_found,_in_r²SCAN_at_the_lower_cutoff_eV": [2.33, 3.3, 3.31]}], "note_on_the_runs": "A run of rough relaxations has up to four, with the time of all and the steps of the longest.", "run_times": ["rough r²SCAN relaxations of a search, in our DFT code, 5 runs (156 atoms): 598 to 888 s each on 4 vCPUs (AMD EPYC 9755, Intel Xeon).", "rough r²SCAN bands, with their saddles and descents, in our DFT code, 20 runs (156 atoms): 340 to 4,228 s each on 4 vCPUs (AMD EPYC, AMD EPYC 9755, Intel Xeon).", "r²SCAN saddle search and single point, in our DFT code (156 atoms): 219 s on 8 vCPUs (AMD EPYC 9755).", "single points in HSE06, DD-PBE0, HISS, with the search for lower states, in our DFT code, 2 runs (156 atoms): 44 to 60 s each on one H100.", "HSE06 saddle search and single point, in our DFT code (156 atoms): 30 s on one H100.", "r²SCAN relaxation and single point, in our DFT code (156 atoms): 201 s on 8 vCPUs (AMD EPYC 9755).", "HSE06 relaxation and single point, in our DFT code (156 atoms): 32 s on one H100.", "the whole cell's rough r²SCAN force constants, by finite differences, in our DFT code, 2 runs (156 atoms): 159 to 176 s each on one H100."]}